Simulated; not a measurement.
{"formula": "Fr4Ca3Cl10", "space_group": "I4/mmm", "property": "orbital make-up of the electronic states", "method": {"name": "r²SCAN+rVV10, with Löwdin's projections of the states", "program": "our DFT code", "known_error": "In our tests on 61 crystals, our DFT code and VASP agreed within 0.05 eV on a centre and 1 point on a share nine times in ten, but another choice of orbitals often changes a share by 10 to 60% of itself, and typically moves a centre by 0.1 eV, or by 0.3 for an early metal's d and 0.7 for a metal's p."}, "notes": ["Our DFT code projects the states on free atoms' orbitals, made orthogonal by Löwdin's method, and our own script averages over energy, so counts and shares are approximate.", "A shell's centre is the mean energy of the middle 80% of its filled states, over all its element's atoms, and its marks are the means around their 10% and 90% points. Its count includes its share of the bonds, so a formally empty shell has one too.", "Energies are from the valence-band top, and states are counted down to −17 eV. A shell may have gaps between its marks, so its centre is a mean and needn't be a level. Weight in a distant band can pull a mark far out, and the centre too.", "The shares of the highest filled and the lowest empty state are means over any states that are degenerate with them. Those within 0.3 eV can differ, since a flatter band nearby can outweigh that state.", "The empty d shell of Ca is projected on for the shares, and not for the counts.", "The d shell of Ca is wide enough to take in part of the neighbours' states, so its weight in the filled states can be too high.", "The values leave out spin–orbit coupling.", "The remaining notes are on the crystal's structure and ground state.", "Nearly all the compounds of Fr from which the hull is built are copies of like elements' compounds, so a missing competing phase is likelier than usual.", "The gap of a halide in r²SCAN+rVV10 is typically 25 to 35% too narrow, by our tests."], "caution": "Some of these results are doubtful; see the notes after them.", "values": {"filled_shells": {"Cl 3p": {"electrons_per_atom": 5.8, "centre_eV": -0.85, "lower_mark_eV": -1.8, "upper_mark_eV": -0.2}}, "shares_within_0.3_eV_of_the_valence_band_top_percent": {"Cl 3p": 97, "Ca 3d": 1, "the rest": 2}, "shares_within_0.3_eV_of_the_conduction_band_bottom_percent": {"Cl 3p": 3, "Ca 3d": 1, "the rest": 97}, "shares_of_the_highest_filled_state_percent": {"Cl 3p": 99}, "shares_of_the_lowest_empty_state_percent": {"Cl 3p": 1, "the rest": 99}}, "structure": {"cell": {"a": 5.377, "c": 38.909}, "sites": [["Fr", "4e", 0, 0, 0.2983], ["Fr", "4e", 0, 0, 0.4316], ["Ca", "2a", 0, 0, 0], ["Ca", "4e", 0, 0, 0.1393], ["Cl", "4c", 0, 0.5, 0], ["Cl", "4e", 0, 0, 0.0694], ["Cl", "4e", 0, 0, 0.2086], ["Cl", "8g", 0, 0.5, 0.1372]], "relaxed_in": "r²SCAN+rVV10", "starting_structure": "a guess, made by putting other elements into another crystal's structure, with its cell estimated from like compounds, by learned potentials and a fit to DFT's volumes"}, "ground_state": {"method": "r²SCAN+rVV10", "program": "our DFT code", "energy_above_hull_meV_per_atom": 2, "magnetic_order": "none"}, "notes_on_the_results": {"notes": ["The rest of the states lies in shells that aren't named, such as most elements' outer s, or in no orbital, as between the atoms. At the conduction-band bottom it is so large that the named shells are a poor description. Most metals' empty p shells aren't projected on, so their neighbours' counts and shares take in part of that weight."]}, "run_times": {"this_property": ["Our DFT code, r²SCAN+rVV10 single point with density of states, 2 runs (17 atoms, 5×5×5 k-mesh, 11×11×11 k-mesh for the density of states): 85 to 86 s each on 16 vCPUs (Intel Xeon).", "Of these, the runs added for the analysis of the shells (methods run: r²SCAN+rVV10) used 23 vCPU-minutes.", "Of these, the runs added for the analysis of the band edges (methods run: r²SCAN+rVV10) used 23 vCPU-minutes.", "A calculation may also rest on runs that weren't added for it."]}}